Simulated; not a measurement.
{"subject": "Diffusion of Mg in place of Ni, with one Ni vacancy, along the Σ5 (310)[001] symmetric tilt boundary of NiAl (CsCl type)", "series": ["Vacancies, alone or with a guest, diffusing along the Σ5 (310)[001] symmetric tilt boundary of NiAl (CsCl type), in which the moving element changes", "Diffusion of Mg in place of Ni, with one Ni vacancy, along grain boundaries of NiAl (CsCl type), in which the boundary changes"], "method": "Plane-wave PAW r²SCAN, at a cutoff of 480 eV, with no spin–orbit coupling, zero-point energy, tunnelling or entropy. The periodic cell has 168 sites and one defect, 8.6 Å from its images. Its size is fixed, as are the atoms at its second boundary, 13.1 Å away. The perfect crystal's cell has 128 sites, and meshes that are about as dense. A learned potential proposed the defect's forms and the hops between them, some of several atoms at once, within about 4.5 Å of the boundary. An optimiser of ours then relaxed on r²SCAN's forces the forms that might be lowest, and the forms and saddles of the lowest routes, aiming at 0.03 eV/Å, on 5 k-points and with a Gaussian smearing of 0.25 eV. Those runs had no spin. It passed by those of the host's hops that the potential, corrected by the case's DFT results, put about 0.3 eV or more under their route's top. Hops in which atoms pass from site to site in a ring round the cell, or that take an antisite about half its width from the rest of the defect, were left out. Each relaxed hop was traced from end to end, in steps that move no atom by more than about 1 Å, so a short one may have no points but its ends and its top. No frequencies were calculated. Each energy is a single point on 28 k-points, with a search for lower electronic states, extrapolated from a smearing of 0.15 eV. There the program solves a few k-points and interpolates to the rest, and the search's trials take a coarser mesh. The other methods are such single points on r²SCAN's deciding structures, on 28 k-points, scaled to their own volume of NiAl: PBEsol (360 eV, lengths × 0.9993) and RPBE (360 eV, lengths × 1.0186). Lengths, charges and moments are r²SCAN's. A route is a chain of hops that carries Mg on without end, at least partly along the named direction, and its migration barrier is its highest point over that defect's lowest form. A guest and its vacancy or extra atom travel together, within about half the cell's width, so routes on which they part are left out. Of the host's atoms only Ni was sent from site to site, so forms and routes with antisites weren't sought, though any that turned up count. They could raise or lower the barrier. Each migration barrier counts from the lowest state in its own cell, so where the boundary binds the mover it can have a higher one than the crystal and still carry more.", "known_errors": "In random cases without a gap, a second search, twice as hard and on another potential, changed the easiest direction's value by 0.03 eV on average (2% of the mean value), and by over 0.1 eV in 4 of 32, and the other direction's by 0.02 eV on average (1% of the mean value), and by over 0.1 eV in 3 of 32. In tests, mostly of metals' grain boundaries, a new search in a cell of about twice the area changed the easiest direction's value by 0.15 eV on average (8% of the mean value), and by over 0.1 eV in 7 of 12, and the other direction's by 0.13 eV on average (6% of the mean value), and by over 0.1 eV in 3 of 11. One ordered boundary or interface at 0 K isn't a real one, which is more disordered and has many routes. ", "lab_check": "Too few measurements could be compared to pass or fail our migration barriers in conducting compounds. The mean error of r²SCAN was 1.56 eV for 3 loosely measured activation energies of guests in films of TiN (205% of their size, with all of ours too high). Such measurements disagree widely, and a film may have open gaps between its grains.", "clean_boundary": {"method": "r²SCAN", "crystal": "CsCl type", "sigma": 5, "disorientation_deg": 36.87, "energy_J_m2": 1.22, "excess_volume_A": 0.39, "work_of_separation_J_m2": 3.52, "roomiest_hole_radius_A": 2.18, "roomiest_hole_radius_in_the_bulk_A": 1.6, "repeat_in_coincidence_cells": 1, "found_by": "A search of 664 trials on interatomic potentials, ranked by the learned PET-MAD, varied the grains' slide, the boundary's number of atoms and its repeat, at the crystal's composition. r²SCAN relaxed the lowest candidates, and this is the lowest of those that ended soundly, or the simplest that ties with it."}, "doubts": ["At the boundary a lone Ni vacancy's lowest route passes through antisites in r²SCAN. Those weren't sought systematically beside the guest, so the guest's barrier may be too high, and its values don't compare with that vacancy's.", "Some of these results are doubtful; see the notes after them."], "in_the_perfect_crystal": [{"defect": "Mg in place of Ni, with one Ni vacancy", "searched": {"PET-MAD": {"starts": 20, "forms": 4, "paths": 14}, "r²SCAN": {"forms": 3, "paths": 2}}, "forms": [{"form": "A", "Mg": {"neighbours_A": {"Al": [2.61, 2.61, 2.62, 2.62, 2.62, 2.62, 2.63, 2.63], "Ni": [2.82, 2.82, 2.83, 2.83, 2.84, 2.85]}, "next_atom_beyond_those_A": 4.03, "Voronoi_volume_A3": 13.1, "from_the_nearest_Ni_site_A": 0.02, "Bader_charge_e": 1.56}, "emptiest_Ni_site_before_it_was_emptied": {"neighbours_A": {"Al": [2.48, 2.48, 2.48, 2.48, 2.48, 2.48, 2.48, 2.48], "Ni": [2.86, 2.86, 2.86, 2.86, 2.86, 2.86]}, "next_atom_beyond_those_A": 4.05, "Voronoi_volume_A3": 11.7}, "nearest_atom_to_that_site_now_A": 2.34, "Mg_to_that_A": 4.03, "over_the_lowest_form_eV": {"r²SCAN": 0.0}}, {"form": "B", "Mg": {"neighbours_A": {"Al": [2.6, 2.6, 2.6, 2.62, 2.62, 2.63, 2.65, 2.68], "Ni": [2.8, 2.8, 2.8, 2.86, 2.86, 2.87]}, "next_atom_beyond_those_A": 4.02, "Voronoi_volume_A3": 13.1, "from_the_nearest_Ni_site_A": 0.06, "Bader_charge_e": 1.56}, "emptiest_Ni_site_before_it_was_emptied": {"neighbours_A": {"Al": [2.48, 2.48, 2.48, 2.48, 2.48, 2.48, 2.48, 2.48], "Ni": [2.86, 2.86, 2.86, 2.86, 2.86, 2.86]}, "next_atom_beyond_those_A": 4.05, "Voronoi_volume_A3": 11.7}, "nearest_atom_to_that_site_now_A": 2.22, "Mg_to_that_A": 4.9, "over_the_lowest_form_eV": {"r²SCAN": 0.05}}, {"form": "C", "Mg": {"neighbours_A": {"Al": [2.6, 2.6, 2.6, 2.6, 2.64, 2.64, 2.64, 2.64], "Ni": [2.78, 2.8, 2.8, 2.8, 2.8]}, "next_atom_beyond_those_A": 4.03, "Voronoi_volume_A3": 13.3, "from_the_nearest_Ni_site_A": 0.06, "Bader_charge_e": 1.54}, "emptiest_Ni_site_before_it_was_emptied": {"neighbours_A": {"Al": [2.48, 2.48, 2.48, 2.48, 2.48, 2.48, 2.48, 2.48], "Ni": [2.86, 2.86, 2.86, 2.86, 2.86, 2.86]}, "next_atom_beyond_those_A": 4.05, "Voronoi_volume_A3": 11.7}, "nearest_atom_to_that_site_now_A": 2.44, "Mg_to_that_A": 2.92, "over_the_lowest_form_eV": {"r²SCAN": 0.41}}], "main_hops": [{"hop": 1, "between_forms": ["C", "C"], "atoms_that_move_A": [["Mg", 2.98]], "Mg_at_the_top": {"neighbours_A": {"Al": [2.46, 2.46, 2.46, 2.46]}, "next_atom_beyond_those_A": 3.14, "Voronoi_volume_A3": 17.0}, "top_over_its_two_ends_eV": {"r²SCAN": [1.72, 1.72]}, "top_over_the_lowest_form_eV": {"r²SCAN": 2.13}}, {"hop": 2, "between_forms": ["A", "C"], "atoms_that_move_A": [["Ni", 2.96]], "Ni_at_the_top": {"neighbours_A": {"Al": [2.2, 2.2, 2.34, 2.34]}, "next_atom_beyond_those_A": 2.85, "Voronoi_volume_A3": 15.3}, "top_over_its_two_ends_eV": {"r²SCAN": [2.84, 2.43]}, "top_over_the_lowest_form_eV": {"r²SCAN": 2.84}}], "lowest_route_in_any_direction": {"hops_in_a_repeat": 5, "repeat_A": 2.86, "highest_hop": 2, "migration_barrier_eV": {"r²SCAN": 2.84, "PBEsol": 2.68, "RPBE": 2.42}}}], "at_the_boundary": [{"defect": "Mg in place of Ni, with one Ni vacancy", "searched": {"PET-MAD": {"starts": 91, "forms": 122, "paths": 291}, "r²SCAN": {"forms": 31, "paths": 22, "further_tops_looked_at": 1}}, "forms": [{"form": "A", "Mg": {"height_A": 0.0, "neighbours_A": {"Ni": [2.64, 3.09, 3.1, 3.1, 3.1], "Al": [2.75, 2.76, 2.88, 2.88, 2.88, 2.88, 3.35, 3.35, 3.36, 3.36]}, "next_atom_beyond_those_A": 3.55, "Voronoi_volume_A3": 17.9, "from_the_nearest_Ni_site_A": 1.21}, "emptiest_Ni_site_before_it_was_emptied": {"height_A": 1.18, "neighbours_A": {"Ni": [2.36, 2.74, 2.75, 2.86, 2.86], "Al": [2.41, 2.41, 2.44, 2.44, 2.59, 2.59]}, "next_atom_beyond_those_A": 3.1, "Voronoi_volume_A3": 12.6}, "nearest_atom_to_that_site_now_A": 1.21, "Mg_to_that_A": 1.21, "over_the_lowest_form_eV": {"r²SCAN": 0.0}}, {"form": "B", "Mg": {"height_A": 0.81, "neighbours_A": {"Ni": [2.31, 2.72, 2.8, 2.95, 3.01], "Al": [2.64, 2.68, 2.79, 2.8, 2.85, 2.85]}, "next_atom_beyond_those_A": 3.13, "Voronoi_volume_A3": 15.1, "from_the_nearest_Ni_site_A": 0.52}, "emptiest_Ni_site_before_it_was_emptied": {"height_A": 2.97, "neighbours_A": {"Al": [2.41, 2.41, 2.44, 2.44, 2.5, 2.5, 2.53, 2.53], "Ni": [2.76, 2.86, 2.86, 2.87, 2.96, 3.06]}, "next_atom_beyond_those_A": 3.98, "Voronoi_volume_A3": 11.7}, "nearest_atom_to_that_site_now_A": 2.13, "Mg_to_that_A": 4.81, "over_the_lowest_form_eV": {"r²SCAN": 1.01}}, {"form": "C", "Mg": {"height_A": 0.78, "neighbours_A": {"Ni": [2.3, 2.73, 2.83, 2.9, 3.04], "Al": [2.63, 2.66, 2.79, 2.79, 2.8, 2.83]}, "next_atom_beyond_those_A": 3.09, "Voronoi_volume_A3": 14.9, "from_the_nearest_Ni_site_A": 0.51}, "emptiest_Ni_site_before_it_was_emptied": {"height_A": 1.18, "neighbours_A": {"Ni": [2.36, 2.74, 2.75, 2.86, 2.86], "Al": [2.41, 2.41, 2.44, 2.44, 2.59, 2.59]}, "next_atom_beyond_those_A": 3.1, "Voronoi_volume_A3": 12.6}, "nearest_atom_to_that_site_now_A": 2.18, "Mg_to_that_A": 3.53, "over_the_lowest_form_eV": {"r²SCAN": 1.1}}, {"form": "D", "Mg": {"height_A": 0.82, "neighbours_A": {"Ni": [2.3, 2.73, 2.78, 2.95, 3.01], "Al": [2.63, 2.68, 2.79, 2.8, 2.84, 2.86]}, "next_atom_beyond_those_A": 3.26, "Voronoi_volume_A3": 15.6, "from_the_nearest_Ni_site_A": 0.47}, "emptiest_Ni_site_before_it_was_emptied": {"height_A": 1.18, "neighbours_A": {"Ni": [2.36, 2.74, 2.75, 2.86, 2.86], "Al": [2.41, 2.41, 2.44, 2.44, 2.59, 2.59]}, "next_atom_beyond_those_A": 3.1, "Voronoi_volume_A3": 12.6}, "nearest_atom_to_that_site_now_A": 2.31, "Mg_to_that_A": 2.96, "over_the_lowest_form_eV": {"r²SCAN": 1.27}}, {"form": "E", "Mg": {"height_A": 1.8, "neighbours_A": {"Ni": [2.5, 2.58, 2.63, 2.7, 2.78, 3.06], "Al": [2.64, 2.77, 2.89, 2.9, 2.93, 3.08]}, "next_atom_beyond_those_A": 3.68, "Voronoi_volume_A3": 16.0, "from_the_nearest_Ni_site_A": 2.23}, "antisites": ["Al on Ni, 4.2 Å from the empty site", "Mg on Al, 2.5 Å from the empty site"], "atoms_between_sites": ["Ni"], "element_of_the_empty_site": "Ni", "emptiest_Ni_site_before_it_was_emptied": {"height_A": 2.97, "neighbours_A": {"Al": [2.41, 2.41, 2.44, 2.44, 2.5, 2.5, 2.53, 2.53], "Ni": [2.76, 2.86, 2.86, 2.87, 2.96, 3.06]}, "next_atom_beyond_those_A": 3.98, "Voronoi_volume_A3": 11.7}, "nearest_atom_to_that_site_now_A": 2.23, "Mg_to_that_A": 2.75, "host_atoms_well_off_their_sites": 2, "over_the_lowest_form_eV": {"r²SCAN": 2.65}}], "main_hops": [{"hop": 1, "between_forms": ["D", "D"], "atoms_that_move_A": [["Mg", 2.98]], "Mg_at_the_top": {"height_A": 0.59, "neighbours_A": {"Ni": [2.44, 2.44, 2.83, 2.83], "Al": [2.46, 2.64, 2.75, 2.8]}, "next_atom_beyond_those_A": 3.48, "Voronoi_volume_A3": 17.0}, "top_over_its_two_ends_eV": {"r²SCAN": [0.49, 0.49]}, "top_over_the_lowest_form_eV": {"r²SCAN": 1.76}}, {"hop": 2, "between_forms": ["A", "C"], "atoms_that_move_A": [["Ni", 2.95]], "Ni_at_the_top": {"height_A": 1.3, "neighbours_A": {"Al": [2.16, 2.27, 2.3], "Mg": [2.35]}, "next_atom_beyond_those_A": 2.75, "Voronoi_volume_A3": 13.8}, "top_over_its_two_ends_eV": {"r²SCAN": [2.23, 1.13]}, "top_over_the_lowest_form_eV": {"r²SCAN": 2.23}}, {"hop": 3, "between_forms": ["one that isn't listed", "one that isn't listed"], "atoms_that_move_A": [["Al", 2.76], ["Al", 2.46], ["Ni", 2.36]], "Al_at_the_top": {"height_A": 0.69, "neighbours_A": {"Ni": [2.34, 2.38, 2.55], "Al": [2.5, 2.52, 2.74, 2.79, 2.9], "Mg": [2.87]}, "next_atom_beyond_those_A": 3.17, "Voronoi_volume_A3": 14.8}, "top_over_the_lowest_form_eV": {"r²SCAN": 4.0}}, {"hop": 4, "between_forms": ["E", "B"], "atoms_that_move_A": [["Al", 2.83], ["Ni", 2.4], ["Mg", 2.07]], "Mg_at_the_top": {"height_A": 1.1, "neighbours_A": {"Ni": [2.39, 2.46, 2.58, 2.81, 2.86], "Al": [2.54, 2.63, 2.67, 2.77, 2.88, 2.91]}, "next_atom_beyond_those_A": 3.25, "Voronoi_volume_A3": 14.3}, "top_over_its_two_ends_eV": {"r²SCAN": [1.38, 3.03]}, "top_over_the_lowest_form_eV": {"r²SCAN": 4.03}}], "lowest_route_along_[001]": {"hops_in_a_repeat": 5, "repeat_A": {"[001]": 2.86, "[1-30]": 0.0}, "highest_hop": 2, "migration_barrier_eV": {"r²SCAN": 2.23, "PBEsol": 2.16, "RPBE": 1.93}}, "lowest_route_along_[1-30]": {"hops_in_a_repeat": 19, "repeat_A": {"[001]": 0.0, "[1-30]": 9.06}, "highest_hop": 4, "migration_barrier_eV": {"r²SCAN": 4.03, "PBEsol": 3.9, "RPBE": 3.55}}}], "result": {"in the perfect crystal": {"migration_barrier_eV": {"r²SCAN": 2.84, "PBEsol": 2.68, "RPBE": 2.42}}, "along [001]": {"migration_barrier_eV": {"r²SCAN": 2.23, "PBEsol": 2.16, "RPBE": 1.93}}, "along [1-30]": {"migration_barrier_eV": {"r²SCAN": 4.03, "PBEsol": 3.9, "RPBE": 3.55}}, "segregation_energy_eV_negative_if_bound": {"r²SCAN": -2.12, "PBEsol": -2.14, "RPBE": -1.94}, "easiest_top_over_the_lowest_state_in_the_perfect_crystal_eV": {"r²SCAN": 0.11, "PBEsol": 0.02, "RPBE": -0.01}, "easiest_direction_less_the_perfect_crystal_eV": {"r²SCAN": -0.62, "PBEsol": -0.52, "RPBE": -0.48}, "agreement": "The methods agree on the sign. In r²SCAN, PBEsol and RPBE the migration barrier is lower along the boundary. They span 0.14 eV, or 23% of the largest.", "with_the_segregation_energy_counted": {"about": "That difference plus the segregation energy is the change in the activation energy of the flux that this defect carries, while it's dilute and in equilibrium with the perfect crystal. A strongly bound one soon fills its sites, and then gains less. Another defect may carry more.", "easiest_direction_less_the_perfect_crystal_eV": {"r²SCAN": -2.74, "PBEsol": -2.66, "RPBE": -2.43}, "agreement": "The methods agree on the sign. In r²SCAN, PBEsol and RPBE that flux has a lower activation energy along the boundary. They span 0.31 eV, or 11% of the largest."}, "log10_rates": {"about": "The common logarithm of (kT/h) exp(−E/kT), per second, with that migration barrier as E. The prefactor is assumed, and entropies and correlation are left out, so it may be off by a few powers of ten. It's for a defect that is already there.", "at_100_C": {"easiest direction": {"r²SCAN": -17.2, "PBEsol": -16.3, "RPBE": -13.2, "spread": 4.0}, "perfect crystal": {"r²SCAN": -25.5, "PBEsol": -23.3, "RPBE": -19.8, "spread": 5.7}}, "at_400_C": {"easiest direction": {"r²SCAN": -3.5, "PBEsol": -3.0, "RPBE": -1.3, "spread": 2.2}, "perfect crystal": {"r²SCAN": -8.1, "PBEsol": -6.9, "RPBE": -5.0, "spread": 3.1}}}}, "structures": {"of": "Mg in place of Ni, with one Ni vacancy, at the boundary, relaxed in r²SCAN", "cell_A": [[8.5913, 0.0, 0.0], [0.0, 9.056, 0.0], [0.0, 0.0, 26.1439]], "boundary_at_z_A": 13.07, "symbols": "Al Al Al Al Al Al Al Al Al Al Al Al Al Al Al Ni Ni Ni Ni Ni Ni Ni Ni Ni Al Al Al Al Al Al Al Al Al Al Al Al Al Al Al Al Al Al Al Al Al Al Al Al Al Al Al Al Al Al Al Al Al Al Al Al Al Al Al Al Al Al Al Al Al Al Al Al Al Al Al Al Al Al Al Al Al Al Al Al Al Al Al Al Al Al Al Al Al Ni Ni Ni Ni Ni Ni Ni Ni Ni Ni Ni Ni Ni Ni Ni Ni Ni Ni Ni Ni Ni Ni Ni Ni Ni Ni Ni Ni Ni Ni Ni Ni Ni Ni Ni Ni Ni Ni Ni Ni Ni Ni Ni Ni Ni Ni Ni Ni Ni Ni Ni Ni Ni Ni Ni Ni Ni Ni Ni Ni Ni Ni Ni Ni Ni Ni Ni Ni Ni Ni Ni Ni Ni Mg", "lowest_form_A": [[1.43, 5.4, 0.0], [1.43, 2.71, 1.27], [1.43, 0.0, 1.85], [1.43, 0.0, 24.29], [1.43, 2.71, 24.87], [4.3, 5.4, 0.0], [4.3, 2.71, 1.27], [4.3, 0.0, 1.85], [4.3, 0.0, 24.29], [4.3, 2.71, 24.87], [7.16, 5.4, 0.0], [7.16, 2.71, 1.27], [7.16, 0.0, 1.85], [7.16, 0.0, 24.29], [7.16, 2.71, 24.87], [0.0, 1.01, 0.0], [0.0, 7.2, 1.18], [0.0, 7.2, 24.96], [2.86, 1.01, 0.0], [2.86, 7.2, 1.18], [2.86, 7.2, 24.96], [5.73, 1.01, 0.0], [5.73, 7.2, 1.18], [5.73, 7.2, 24.96], [1.43, 6.34, 2.92], [1.43, 3.62, 3.86], [1.43, 0.89, 4.74], [1.44, 7.26, 5.59], [1.43, 4.52, 6.55], [1.44, 1.79, 7.48], [1.44, 8.16, 8.32], [1.43, 5.43, 9.22], [1.4, 2.69, 10.23], [1.45, 9.03, 11.17], [1.46, 6.37, 11.8], [1.54, 3.87, 13.08], [1.46, 6.37, 14.35], [1.45, 9.03, 14.98], [1.4, 2.69, 15.92], [1.44, 5.43, 16.93], [1.44, 8.16, 17.82], [1.44, 1.79, 18.66], [1.43, 4.52, 19.59], [1.44, 7.26, 20.56], [1.44, 0.9, 21.41], [1.43, 3.62, 22.29], [1.43, 6.34, 23.23], [4.3, 6.34, 2.92], [4.3, 3.62, 3.86], [4.3, 0.89, 4.74], [4.3, 7.27, 5.59], [4.3, 4.52, 6.55], [4.3, 1.79, 7.49], [4.3, 8.18, 8.32], [4.3, 5.43, 9.21], [4.3, 2.71, 10.17], [4.3, 9.06, 11.2], [4.3, 6.36, 11.8], [4.3, 3.67, 13.07], [4.3, 6.36, 14.35], [4.3, 9.06, 14.94], [4.3, 2.71, 15.98], [4.3, 5.43, 16.94], [4.3, 8.18, 17.82], [4.3, 1.79, 18.66], [4.3, 4.52, 19.6], [4.3, 7.27, 20.56], [4.3, 0.89, 21.41], [4.3, 3.62, 22.29], [4.3, 6.34, 23.23], [7.16, 6.34, 2.92], [7.16, 3.62, 3.86], [7.16, 0.89, 4.74], [7.16, 7.26, 5.59], [7.17, 4.52, 6.55], [7.16, 1.79, 7.48], [7.16, 8.16, 8.32], [7.16, 5.43, 9.22], [7.2, 2.69, 10.23], [7.15, 9.03, 11.17], [7.14, 6.37, 11.8], [7.06, 3.87, 13.07], [7.14, 6.37, 14.35], [7.15, 9.03, 14.98], [7.2, 2.69, 15.92], [7.16, 5.43, 16.93], [7.16, 8.16, 17.82], [7.16, 1.79, 18.66], [7.17, 4.52, 19.59], [7.16, 7.26, 20.56], [7.16, 0.9, 21.41], [7.16, 3.62, 22.29], [7.16, 6.34, 23.23], [0.0, 4.57, 2.01], [0.0, 1.77, 2.96], [0.0, 8.18, 3.74], [0.0, 5.43, 4.74], [0.0, 2.69, 5.68], [0.0, 0.0, 6.52], [0.0, 6.35, 7.39], [0.0, 3.58, 8.4], [0.0, 0.87, 9.31], [0.0, 7.28, 10.1], [0.0, 4.51, 11.07], [0.0, 7.99, 13.07], [0.0, 4.51, 15.08], [0.0, 7.28, 16.05], [0.0, 0.87, 16.84], [0.0, 3.58, 17.75], [0.0, 6.35, 18.76], [0.0, 0.0, 19.62], [0.0, 2.7, 20.46], [0.0, 5.43, 21.41], [0.0, 8.18, 22.4], [0.0, 1.77, 23.18], [0.0, 4.57, 24.13], [2.86, 4.57, 2.01], [2.86, 1.77, 2.97], [2.86, 8.17, 3.73], [2.86, 5.44, 4.74], [2.86, 2.7, 5.68], [2.87, 0.0, 6.53], [2.87, 6.35, 7.39], [2.86, 3.6, 8.37], [2.85, 0.9, 9.35], [2.88, 7.28, 10.08], [2.87, 4.49, 11.04], [2.86, 1.85, 11.91], [2.86, 8.1, 13.07], [2.86, 1.86, 14.24], [2.88, 4.49, 15.1], [2.88, 7.28, 16.06], [2.86, 0.9, 16.8], [2.86, 3.6, 17.78], [2.87, 6.35, 18.76], [2.87, 0.0, 19.62], [2.87, 2.7, 20.46], [2.86, 5.43, 21.41], [2.86, 8.17, 22.41], [2.86, 1.77, 23.18], [2.86, 4.57, 24.13], [5.73, 4.57, 2.01], [5.73, 1.77, 2.97], [5.73, 8.17, 3.73], [5.73, 5.44, 4.74], [5.73, 2.7, 5.68], [5.73, 0.0, 6.53], [5.73, 6.35, 7.39], [5.74, 3.6, 8.37], [5.74, 0.9, 9.35], [5.72, 7.28, 10.08], [5.72, 4.49, 11.04], [5.74, 1.85, 11.91], [5.74, 8.1, 13.07], [5.74, 1.86, 14.24], [5.73, 4.49, 15.1], [5.72, 7.28, 16.06], [5.74, 0.9, 16.8], [5.74, 3.6, 17.78], [5.73, 6.35, 18.76], [5.73, 0.0, 19.62], [5.73, 2.7, 20.46], [5.73, 5.43, 21.41], [5.73, 8.17, 22.41], [5.73, 1.77, 23.18], [5.73, 4.57, 24.13], [0.0, 1.58, 13.07]], "top_of_the_easiest_route_A": [[1.43, 5.4, 0.0], [1.43, 2.71, 1.27], [1.43, 0.0, 1.85], [1.43, 0.0, 24.29], [1.43, 2.71, 24.87], [4.3, 5.4, 0.0], [4.3, 2.71, 1.27], [4.3, 0.0, 1.85], [4.3, 0.0, 24.29], [4.3, 2.71, 24.87], [7.16, 5.4, 0.0], [7.16, 2.71, 1.27], [7.16, 0.0, 1.85], [7.16, 0.0, 24.29], [7.16, 2.71, 24.87], [0.0, 1.01, 0.0], [0.0, 7.2, 1.18], [0.0, 7.2, 24.96], [2.86, 1.01, 0.0], [2.86, 7.2, 1.18], [2.86, 7.2, 24.96], [5.73, 1.01, 0.0], [5.73, 7.2, 1.18], [5.73, 7.2, 24.96], [1.42, 6.32, 2.91], [1.42, 3.6, 3.85], [1.41, 0.87, 4.72], [1.41, 7.23, 5.57], [1.41, 4.47, 6.55], [1.4, 1.74, 7.48], [1.41, 8.12, 8.3], [1.41, 5.38, 9.19], [1.39, 2.62, 10.27], [1.45, 8.95, 11.15], [1.42, 6.31, 11.75], [1.44, 3.89, 12.96], [1.47, 6.35, 14.31], [1.47, 8.95, 14.86], [1.51, 2.9, 16.33], [1.47, 5.51, 16.96], [1.46, 8.18, 17.8], [1.46, 1.81, 18.71], [1.46, 4.56, 19.61], [1.45, 7.28, 20.55], [1.45, 0.91, 21.4], [1.45, 3.63, 22.29], [1.44, 6.35, 23.23], [4.29, 6.32, 2.91], [4.28, 3.6, 3.85], [4.28, 0.87, 4.72], [4.28, 7.23, 5.57], [4.27, 4.47, 6.54], [4.26, 1.74, 7.47], [4.26, 8.13, 8.28], [4.25, 5.36, 9.18], [4.23, 2.63, 10.23], [4.25, 9.02, 11.2], [4.28, 6.3, 11.77], [4.26, 3.63, 13.07], [4.34, 6.36, 14.32], [4.29, 9.13, 14.84], [4.28, 2.72, 15.93], [4.35, 5.49, 16.92], [4.33, 8.21, 17.78], [4.33, 1.8, 18.63], [4.36, 4.58, 19.64], [4.32, 7.29, 20.56], [4.32, 0.91, 21.4], [4.32, 3.63, 22.3], [4.3, 6.35, 23.24], [7.15, 6.32, 2.91], [7.15, 3.6, 3.85], [7.14, 0.87, 4.72], [7.14, 7.23, 5.57], [7.14, 4.47, 6.55], [7.14, 1.74, 7.48], [7.13, 8.12, 8.29], [7.12, 5.38, 9.18], [7.13, 2.64, 10.18], [7.04, 8.9, 11.03], [7.09, 6.32, 11.76], [7.04, 3.88, 13.07], [7.17, 6.36, 14.33], [7.23, 9.08, 14.92], [7.31, 2.71, 15.88], [7.17, 5.47, 16.9], [7.2, 8.22, 17.77], [7.19, 1.8, 18.61], [7.15, 4.57, 19.63], [7.18, 7.3, 20.56], [7.18, 0.9, 21.4], [7.17, 3.63, 22.3], [7.17, 6.35, 23.24], [-0.01, 4.56, 2.01], [-0.01, 1.76, 2.96], [-0.01, 8.16, 3.73], [-0.02, 5.4, 4.73], [-0.02, 2.66, 5.68], [-0.02, -0.04, 6.49], [-0.02, 6.31, 7.37], [-0.02, 3.53, 8.39], [-0.01, 0.82, 9.34], [-0.02, 7.21, 10.07], [-0.06, 4.47, 11.0], [-0.03, 7.93, 12.97], [0.08, 4.53, 15.11], [0.03, 7.28, 16.01], [0.12, 0.91, 16.74], [-0.07, 3.69, 17.86], [0.0, 6.39, 18.75], [0.02, 0.01, 19.6], [-0.0, 2.72, 20.46], [0.01, 5.46, 21.42], [0.01, 8.19, 22.41], [0.01, 1.78, 23.17], [0.01, 4.57, 24.14], [2.86, 4.56, 2.01], [2.86, 1.76, 2.96], [2.85, 8.16, 3.73], [2.85, 5.4, 4.73], [2.84, 2.66, 5.67], [2.83, -0.04, 6.48], [2.84, 6.32, 7.36], [2.82, 3.52, 8.39], [2.82, 0.84, 9.33], [2.87, 7.24, 10.05], [2.85, 4.42, 11.03], [2.77, 1.77, 12.17], [2.89, 7.98, 13.02], [1.15, 2.09, 14.37], [2.89, 4.53, 15.12], [2.91, 7.32, 16.0], [2.86, 0.89, 16.76], [3.01, 3.71, 17.88], [2.91, 6.39, 18.76], [2.89, 0.01, 19.6], [2.91, 2.73, 20.46], [2.88, 5.46, 21.43], [2.87, 8.19, 22.4], [2.87, 1.78, 23.17], [2.87, 4.58, 24.14], [5.72, 4.56, 2.02], [5.72, 1.76, 2.96], [5.72, 8.16, 3.73], [5.71, 5.4, 4.74], [5.71, 2.66, 5.68], [5.71, -0.03, 6.5], [5.7, 6.31, 7.36], [5.69, 3.54, 8.36], [5.66, 0.85, 9.3], [5.65, 7.2, 10.01], [5.68, 4.44, 11.02], [5.71, 1.78, 11.9], [5.77, 8.14, 13.08], [5.79, 1.9, 14.22], [5.73, 4.47, 15.09], [5.75, 7.34, 16.0], [5.75, 0.94, 16.72], [5.77, 3.63, 17.76], [5.76, 6.42, 18.74], [5.76, 0.03, 19.59], [5.75, 2.7, 20.45], [5.75, 5.47, 21.44], [5.74, 8.19, 22.41], [5.74, 1.77, 23.18], [5.73, 4.58, 24.14], [-0.3, 1.53, 12.61]]}, "notes_on_the_results": {"doubts": ["For Mg in place of Ni, with one Ni vacancy, at the boundary: its route along [1-30] passes a form with an atom on another element's site, and such routes weren't sought systematically.", "For Mg in place of Ni, with one Ni vacancy, at the boundary: its highest hop along [1-30] moves 3 atoms at once, by 7.3 Å in all, in a cell only 8.6 Å wide, so its barrier may depend on that width."]}, "run_times": ["search for forms and paths on the learned potential PET-MAD, 2 runs (167 atoms): 32 to 3,653 s each on 16 vCPUs (AMD EPYC, AMD EPYC 9755).", "r²SCAN relaxations of forms, paths and saddles in the DFT code, 15 runs (167 atoms): 13 to 133 s each on one H100.", "force constants on the learned potential PET-MAD, from which DFT's optimiser starts, 13 runs (167 atoms): 43 to 543 s each on 8 vCPUs (AMD EPYC, AMD EPYC 9755, Intel Xeon).", "search for forms and paths on the learned potential PET-MAD, 10 runs (127 to 167 atoms): 3 to 499 s each on 8 vCPUs (AMD EPYC, AMD EPYC 9755, Intel Xeon).", "r²SCAN single point, with a search for lower electronic states, in the DFT code, 14 runs (127 to 167 atoms): 32 to 62 s each on one H100.", "PBEsol stresses of the perfect crystal, for its lattice, in the DFT code (2 atoms): 5 s on 16 vCPUs (AMD EPYC).", "PBEsol single point, with a search for lower electronic states, in the DFT code, 7 runs (127 to 167 atoms): 18 to 30 s each on one H100.", "RPBE stresses of the perfect crystal, for its lattice, in the DFT code (2 atoms): 7 s on 16 vCPUs (AMD EPYC).", "RPBE single point, with a search for lower electronic states, in the DFT code, 8 runs (127 to 167 atoms): 18 to 36 s each on one H100.", "r²SCAN single point, with a search for lower electronic states, in the DFT code, 2 runs (128 to 168 atoms): 32 to 44 s each on one H200.", "PBEsol single point, with a search for lower electronic states, in the DFT code, 2 runs (128 to 168 atoms): 24 to 25 s each on one H200.", "RPBE single point, with a search for lower electronic states, in the DFT code (168 atoms): 22 s on one H200.", "r²SCAN relaxations of forms, paths and saddles in the DFT code, 5 runs (127 atoms): 171 to 523 s each on 8 vCPUs (AMD EPYC 9755, Intel Xeon 6975P-C)."]}